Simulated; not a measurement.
{"material": "F-43m BN(100) on R3m GeTe(11-20)", "family": "junctions of semiconductors and insulators", "design": {"substrate": "GeTe", "film": "BN F-43m", "fit": 1}, "method": "One abrupt interface between two stoichiometric slabs in vacuum, at 0 K, with the film strained to the substrate. Indices are on the axes of each space group's standard setting. Each crystal was relaxed beforehand in r²SCAN+rVV10 in VASP. The learned potential PET-MAD ranked its faces and endings, and with D3 chose the arrangement, and but for magnetic metals and some other magnets set the film's thinning and inner displacements and each slab's far face, which DFT holds as they are. r²SCAN+rVV10 in our DFT code (PAW, 480 eV, dipole correction) relaxed up to 6 Å on each side of the interface, and the same atoms of each slab alone, for up to three pairs of endings. The values are those of the pair with the highest work of separation less the cost of its two cuts, which is the potential's less what the bare slabs gain in DFT. Band edges are those of the unstrained bulk crystals in HSE06, plus any spin–orbit shift, lined up by the atoms' potentials in each slab's middle, and followed to the interface along any field there. The spin–orbit shifts of GeTe are HSE06's own, on that build. They're how far the whole zone's edges move, against the mean potential, when the coupling is turned on.", "check_against_measurements": {"summary": "The valence offsets were compared with published measurements on 103 pairs, whatever face was measured, and the conduction offsets on 40, many of them derived from measured gaps. They were 0.91 and 0.93 eV off (root mean square). Half of the valence offsets were within 0.38 eV, but 19 missed by over 1 eV, and the worst by 3.9 eV. Sorted afterwards, those with a face that is said to be made neutral by a partly filled plane, or with a warning of a field, did no better than predicting no change, and those with a gap of over 6 eV were about 1.2 eV off. The work and the dipole are unchecked. About a fifth of the library was added after this comparison: most of its magnets, ordered alloys and semimetals, every crystal of over 24 atoms, and those with Pr, Nd or a noble gas.", "properties": {"valence offset": {"bar": "missed, with a mean error in a change of 0.92 eV, against a bar of 0.35 and 1.76 for predicting no change", "least_change_taken_as_resolved": "0.95 eV"}, "conduction offset": {"bar": "missed, with a mean error in a change of 0.70 eV, against a bar of 0.35 and 1.42 for predicting no change", "least_change_taken_as_resolved": "0.95 eV"}}}, "known_limit": "Our DFT code often warns that a k-mesh, which is shifted off Γ, lacks the crystal's symmetry. For 107 bulk crystals with that warning, the HSE06 gaps were within 0.1 eV of VASP's. Its effect on the slabs is untested.", "warnings": ["Nothing tests how far the two crystals would react in time, or whether this interface could be grown. Other faces, endings or oxygen contents can give very different values."], "caution": "Some of these results are doubtful; see the notes after them.", "substrate": {"formula": "GeTe", "space_group": "R3m", "lattice_lengths_A": [4.177, 4.177, 10.751], "face": "(11-20)", "cells_in_the_ending": 1, "outer_planes_before_relaxing": "GeTe, GeTe at 2.1 Å", "on_the_relaxed_bare_face": "each element's outermost atom lies at a depth of 0.0 Å for Te and 0.2 Å for Ge", "hse06_gap_eV": 0.6, "r2scan_rvv10_gap_without_spin_orbit_coupling_eV": 0.55, "spin_orbit_coupling_included": true, "bare_ionisation_energy_eV": 4.65, "bare_electron_affinity_eV": 4.05}, "film": {"formula": "BN", "space_group": "F-43m", "lattice_lengths_A": [3.611, 3.611, 3.611], "face": "(100)", "cells_in_the_ending": 2, "outer_planes_before_relaxing": "B, N₂ at 0.9 Å, B₂ at 1.8 Å, N₂ at 2.7 Å", "on_the_relaxed_bare_face": "each element's outermost atom lies at a depth of 0.0 Å for B and 0.4 Å for N", "note": "The lattice lengths are the unstrained crystal's, and the bare levels the strained film's.", "hse06_gap_eV": 5.79, "r2scan_rvv10_gap_without_spin_orbit_coupling_eV": 4.96, "spin_orbit_coupling_included": false, "bare_ionisation_energy_eV": 6.27, "bare_electron_affinity_eV": 0.48}, "fit": "12 cells of BN(100) on 3 of GeTe(11-20), with [010] along [1-100], in 77.8 Å² and 258 atoms; the film is strained by +0.2% and −0.7% in the plane and +0.2% along its normal", "values": {"valence_offset_eV": -1.84, "conduction_offset_eV": 3.35, "work_of_separation_J_per_m2": 0.87, "shortest_distance_across_A": 1.96, "interface_dipole_eV": -0.22, "alignment": "straddling (type I), with the lower conduction edge in GeTe and the higher valence edge in GeTe"}, "standard_errors": {}, "definitions": {"valence_offset_eV": "The film's valence edge less the substrate's.", "conduction_offset_eV": "The film's conduction edge less the substrate's.", "work_of_separation_J_per_m2": "The energy to part the interface into two relaxed slabs, with the film still strained.", "shortest_distance_across_A": "The shortest distance between an atom of the substrate and one of the film.", "interface_dipole_eV": "How far joining raises the film's levels against the substrate's, from where a common vacuum level puts them."}, "search": ["the learned potential PET-MAD, with D3's dispersion, relaxed 32 placings of 2 pairs of endings, and has a work of separation of 1.10 J/m² for this one", "GeTe ends, before relaxing and in one cell of its face, in GeTe, GeTe at 2.1 Å", "BN(100) is made neutral by a partly filled outer plane, and ends, before relaxing and in 2 cells of its face, in B, N₂ at 0.9 Å, B₂ at 1.8 Å, N₂ at 2.7 Å"], "other_endings": null, "bonding": "shortest distance across 1.96 Å (N–Ge, the film's atom first); contacts within 1.17 times their covalent radii and 0.7 Å of both atoms' shortest: N–Ge 5.1 per nm² at 1.96–2.01 Å, B–Ge 3.9 per nm² at 2.12–2.26 Å, B–Te 3.9 per nm² at 2.18–2.32 Å", "structure": {"cell_A": [[-4.039, 6.002, 0.0], [-8.92, -6.002, 0.0], [0.0, 0.0, 50.4]], "symbols": "Ge Te Ge Te Ge Te Ge Te Ge Te Ge Te Ge Te Ge Te Ge Te Ge Te Ge Te Ge Te Ge Te Ge Te Ge Te Ge Te Ge Te Ge Te Ge Te Ge Te Ge Te Ge Te Ge Te Ge Te Ge Te Ge Te Ge Te Ge Te Ge Te Ge Te Ge Te Ge Te Ge Te B N N B B N N B B N N B B N N B B N N B B N N B B N N B B N N B B N N B B N N B B N N B B N N B B N N B B N N B B N N B B N N B B N N B B N N B B N N B B N N B B N N B B N N B B N N B B N N B B N N B B N N B B N N B B N N B B N N B B N N B B N N B B N N B B N N B B N N B B N N B B N N B B N N B B N N B B N N B B N N B B N N B B N N B B N N B B N N B B N N B B N N B B N N B B N N B", "substrate_atoms": 66, "positions_from_the_learned_potential_A": [[-0.3, 0.07, 7.12], [-4.53, 2.76, 6.85], [-6.56, 2.94, 8.73], [-2.52, -0.22, 8.93], [-0.09, 0.08, 11.2], [-4.5, 2.79, 11.12], [-6.36, 2.99, 13.18], [-2.47, -0.21, 13.18], [-4.06, 5.99, 15.27], [-4.49, 2.79, 15.27], [-6.36, 2.99, 17.36], [-2.47, -0.21, 17.36], [-4.06, 5.99, 19.45], [-4.49, 2.79, 19.45], [-6.36, 2.99, 21.54], [-2.47, -0.21, 21.54], [-0.05, 0.04, 23.67], [-4.48, 2.8, 23.66], [-6.49, 3.09, 26.0], [-2.8, -0.14, 26.31], [-9.14, -5.22, 28.99], [-4.44, 3.01, 27.9], [-8.94, 0.07, 7.12], [-9.13, -3.24, 6.85], [-2.24, 2.94, 8.73], [-11.16, -0.22, 8.93], [-8.73, 0.08, 11.2], [-9.1, -3.21, 11.12], [-2.04, 2.99, 13.18], [-11.11, -0.21, 13.18], [-8.66, -0.01, 15.27], [-9.09, -3.21, 15.27], [-2.04, 2.99, 17.36], [-11.11, -0.21, 17.36], [-8.66, -0.01, 19.45], [-9.09, -3.21, 19.45], [-2.04, 2.99, 21.54], [-11.11, -0.21, 21.54], [-9.0, -0.01, 23.72], [-9.05, -3.19, 23.63], [-2.5, 3.27, 25.87], [-11.21, -0.04, 25.7], [-8.16, -0.2, 29.08], [-9.14, -2.52, 27.63], [-4.62, 0.07, 7.12], [-8.85, 2.76, 6.85], [-6.84, -3.07, 8.73], [-6.84, -0.22, 8.93], [-4.41, 0.08, 11.2], [-4.78, -3.21, 11.12], [-6.64, -3.01, 13.18], [-6.79, -0.21, 13.18], [-4.34, -0.01, 15.27], [-8.81, 2.79, 15.27], [-6.64, -3.01, 17.36], [-6.79, -0.21, 17.36], [-4.34, -0.01, 19.45], [-4.77, -3.21, 19.45], [-6.64, -3.01, 21.54], [-6.79, -0.21, 21.54], [-4.46, 0.01, 23.92], [-8.82, 2.77, 23.6], [-6.87, -2.95, 25.44], [-6.72, -0.18, 25.71], [-5.02, -0.8, 27.82], [-8.86, 2.51, 27.68], [-3.55, -1.13, 43.55], [-7.3, -0.38, 43.16], [-4.79, -0.88, 43.16], [-7.53, -1.64, 42.26], [-5.03, -2.14, 42.25], [-6.28, -1.87, 41.35], [-5.81, 0.6, 41.35], [-3.55, -1.13, 40.44], [-6.04, -0.63, 40.44], [-7.29, -0.38, 39.55], [-4.8, -0.88, 39.55], [-7.53, -1.63, 38.64], [-5.03, -2.13, 38.64], [-6.28, -1.88, 37.74], [-5.81, 0.62, 37.74], [-3.55, -1.13, 36.83], [-6.04, -0.63, 36.83], [-7.29, -0.38, 35.93], [-4.8, -0.88, 35.93], [-4.56, 0.37, 35.03], [-5.03, -2.13, 35.03], [-6.28, -1.88, 34.12], [-5.81, 0.62, 34.12], [-3.55, -1.13, 33.22], [-6.04, -0.63, 33.22], [-7.3, -0.38, 32.33], [-4.78, -0.89, 32.33], [-4.6, 0.36, 31.4], [-5.04, -2.12, 31.39], [-6.26, -1.82, 30.54], [-5.82, 0.6, 30.57], [-6.09, -0.59, 29.8], [-6.52, -3.13, 43.55], [-10.27, -2.38, 43.16], [-7.76, -2.88, 43.16], [-10.51, -3.64, 42.26], [-8.01, -4.14, 42.25], [-9.25, -3.87, 41.35], [-8.78, -1.4, 41.35], [-6.52, -3.14, 40.44], [-9.02, -2.64, 40.44], [-10.27, -2.38, 39.55], [-7.77, -2.88, 39.55], [-10.5, -3.64, 38.64], [-8.01, -4.14, 38.64], [-9.26, -3.89, 37.74], [-8.78, -1.38, 37.74], [-6.52, -3.13, 36.83], [-9.02, -2.63, 36.83], [-10.27, -2.38, 35.93], [-7.77, -2.88, 35.93], [-7.53, -1.63, 35.03], [-8.01, -4.14, 35.03], [-9.26, -3.89, 34.12], [-8.78, -1.38, 34.12], [-6.51, -3.13, 33.22], [-9.01, -2.63, 33.22], [-10.26, -2.39, 32.32], [-7.76, -2.88, 32.32], [-7.48, -1.64, 31.41], [-7.97, -4.12, 31.42], [-9.24, -3.85, 30.51], [-8.77, -1.43, 30.51], [-9.05, -2.63, 29.8], [-9.49, -5.13, 43.55], [-4.32, 1.62, 43.16], [-1.82, 1.12, 43.16], [-4.56, 0.37, 42.26], [-2.06, -0.13, 42.25], [-3.31, 0.13, 41.35], [-2.83, 2.6, 41.35], [-9.49, -5.14, 40.44], [-3.07, 1.37, 40.44], [-4.32, 1.62, 39.55], [-1.82, 1.12, 39.55], [-4.56, 0.37, 38.64], [-2.06, -0.13, 38.64], [-3.31, 0.12, 37.74], [-2.83, 2.62, 37.74], [-9.49, -5.14, 36.83], [-3.07, 1.37, 36.83], [-4.32, 1.62, 35.93], [-1.82, 1.12, 35.93], [-10.5, -3.64, 35.03], [-2.06, -0.13, 35.03], [-3.31, 0.12, 34.12], [-2.83, 2.62, 34.12], [-9.5, -5.14, 33.22], [-3.07, 1.36, 33.22], [-4.33, 1.6, 32.34], [-1.81, 1.1, 32.3], [-10.51, -3.63, 31.42], [-2.08, -0.16, 31.36], [-3.32, 0.15, 30.48], [-2.84, 2.6, 30.56], [-3.15, 1.41, 30.02], [-5.57, 1.87, 43.55], [-5.28, -3.38, 43.16], [-6.81, 2.12, 43.16], [-9.55, 1.37, 42.26], [-7.05, 0.87, 42.25], [-8.3, 1.13, 41.35], [-3.79, -2.4, 41.35], [-5.57, 1.87, 40.44], [-8.06, 2.37, 40.44], [-5.27, -3.38, 39.55], [-6.81, 2.12, 39.55], [-9.55, 1.37, 38.64], [-7.05, 0.87, 38.64], [-8.3, 1.12, 37.74], [-3.79, -2.38, 37.74], [-5.57, 1.87, 36.83], [-8.06, 2.37, 36.83], [-5.27, -3.38, 35.93], [-6.81, 2.12, 35.93], [-6.58, 3.37, 35.03], [-7.05, 0.87, 35.03], [-8.3, 1.12, 34.12], [-3.79, -2.38, 34.12], [-5.57, 1.86, 33.24], [-8.07, 2.37, 33.22], [-5.28, -3.39, 32.32], [-6.82, 2.11, 32.35], [-6.6, 3.36, 31.43], [-7.03, 0.89, 31.42], [-8.29, 1.18, 30.48], [-3.78, -2.42, 30.57], [-8.16, 2.47, 29.83], [-8.54, -0.13, 43.55], [-8.25, -5.39, 43.16], [-9.78, 0.12, 43.16], [-12.52, -0.64, 42.26], [-10.03, -1.13, 42.25], [-11.27, -0.87, 41.35], [-6.76, -4.4, 41.35], [-8.54, -0.13, 40.44], [-11.04, 0.37, 40.44], [-8.25, -5.39, 39.55], [-9.79, 0.12, 39.55], [-12.52, -0.63, 38.64], [-10.03, -1.13, 38.64], [-11.27, -0.88, 37.74], [-6.76, -4.39, 37.74], [-8.54, -0.13, 36.83], [-11.04, 0.37, 36.83], [-8.25, -5.39, 35.93], [-9.79, 0.12, 35.93], [-9.55, 1.37, 35.03], [-10.03, -1.13, 35.03], [-11.27, -0.88, 34.12], [-6.76, -4.39, 34.12], [-8.54, -0.13, 33.22], [-11.03, 0.36, 33.22], [-8.27, -5.39, 32.32], [-9.77, 0.11, 32.33], [-9.57, 1.37, 31.4], [-10.05, -1.12, 31.4], [-11.25, -0.85, 30.54], [-6.76, -4.43, 30.56], [-11.29, 0.41, 29.91], [-11.51, -2.13, 43.55], [-2.31, -1.38, 43.16], [-3.84, 4.12, 43.16], [-6.58, 3.37, 42.26], [-4.08, 2.87, 42.25], [-5.33, 3.13, 41.35], [-0.82, -0.4, 41.35], [-11.51, -2.14, 40.44], [-5.09, 4.37, 40.44], [-2.3, -1.38, 39.55], [-3.84, 4.12, 39.55], [-6.58, 3.37, 38.64], [-4.08, 2.87, 38.64], [-5.33, 3.12, 37.74], [-0.81, -0.38, 37.74], [-11.51, -2.13, 36.83], [-5.09, 4.37, 36.83], [-2.3, -1.38, 35.93], [-3.84, 4.12, 35.93], [-12.52, -0.63, 35.03], [-4.08, 2.87, 35.03], [-5.33, 3.12, 34.12], [-0.81, -0.38, 34.12], [-11.5, -2.14, 33.23], [-5.09, 4.37, 33.22], [-2.31, -1.37, 32.33], [-3.82, 4.11, 32.34], [-12.49, -0.68, 31.4], [-4.1, 2.85, 31.45], [-5.34, 3.14, 30.65], [-0.84, -0.49, 30.43], [-5.01, 4.19, 29.83]], "relaxed_positions_A": [[-0.3, 0.07, 7.12], [-4.53, 2.76, 6.85], [-6.56, 2.94, 8.73], [-2.52, -0.22, 8.93], [-0.09, 0.08, 11.2], [-4.5, 2.79, 11.12], [-6.36, 2.99, 13.18], [-2.47, -0.21, 13.18], [-4.06, 5.99, 15.27], [-4.49, 2.79, 15.27], [-6.36, 2.99, 17.36], [-2.47, -0.21, 17.36], [-4.06, 5.99, 19.45], [-4.49, 2.79, 19.45], [-6.36, 2.99, 21.54], [-2.47, -0.21, 21.54], [-0.06, 0.02, 23.6], [-4.52, 2.81, 23.66], [-6.49, 3.07, 25.9], [-2.84, -0.19, 26.12], [-9.16, -5.25, 29.02], [-4.48, 3.1, 27.78], [-8.94, 0.07, 7.12], [-9.13, -3.24, 6.85], [-2.24, 2.94, 8.73], [-11.16, -0.22, 8.93], [-8.73, 0.08, 11.2], [-9.1, -3.21, 11.12], [-2.04, 2.99, 13.18], [-11.11, -0.21, 13.18], [-8.66, -0.01, 15.27], [-9.09, -3.21, 15.27], [-2.04, 2.99, 17.36], [-11.11, -0.21, 17.36], [-8.66, -0.01, 19.45], [-9.09, -3.21, 19.45], [-2.04, 2.99, 21.54], [-11.11, -0.21, 21.54], [-8.96, -0.03, 23.62], [-9.11, -3.18, 23.64], [-2.5, 3.27, 25.78], [-11.19, -0.05, 25.63], [-8.16, -0.28, 29.07], [-9.23, -2.51, 27.65], [-4.62, 0.07, 7.12], [-8.85, 2.76, 6.85], [-6.84, -3.07, 8.73], [-6.84, -0.22, 8.93], [-4.41, 0.08, 11.2], [-4.78, -3.21, 11.12], [-6.64, -3.01, 13.18], [-6.79, -0.21, 13.18], [-4.34, -0.01, 15.27], [-8.81, 2.79, 15.27], [-6.64, -3.01, 17.36], [-6.79, -0.21, 17.36], [-4.34, -0.01, 19.45], [-4.77, -3.21, 19.45], [-6.64, -3.01, 21.54], [-6.79, -0.21, 21.54], [-4.52, -0.0, 23.81], [-8.81, 2.77, 23.58], [-6.86, -3.0, 25.43], [-6.74, -0.23, 25.7], [-4.98, -0.8, 27.73], [-8.83, 2.5, 27.65], [-3.5, -1.19, 43.56], [-7.25, -0.44, 43.17], [-4.75, -0.94, 43.17], [-7.49, -1.69, 42.27], [-4.99, -2.19, 42.26], [-6.24, -1.93, 41.36], [-5.76, 0.55, 41.36], [-3.5, -1.19, 40.45], [-6.0, -0.69, 40.45], [-7.25, -0.44, 39.56], [-4.75, -0.94, 39.56], [-7.49, -1.69, 38.65], [-4.99, -2.19, 38.65], [-6.24, -1.94, 37.75], [-5.76, 0.56, 37.75], [-3.5, -1.19, 36.84], [-6.0, -0.69, 36.84], [-7.25, -0.44, 35.94], [-4.75, -0.94, 35.94], [-4.51, 0.31, 35.04], [-4.99, -2.19, 35.04], [-6.24, -1.94, 34.13], [-5.76, 0.56, 34.13], [-3.51, -1.19, 33.23], [-6.0, -0.69, 33.23], [-7.26, -0.44, 32.33], [-4.74, -0.93, 32.34], [-4.53, 0.3, 31.4], [-4.98, -2.16, 31.39], [-6.2, -1.84, 30.54], [-5.78, 0.48, 30.57], [-6.12, -0.63, 29.67], [-6.48, -3.19, 43.56], [-10.23, -2.44, 43.17], [-7.72, -2.94, 43.17], [-10.46, -3.69, 42.27], [-7.96, -4.19, 42.26], [-9.21, -3.93, 41.36], [-8.74, -1.45, 41.36], [-6.48, -3.19, 40.45], [-8.97, -2.69, 40.45], [-10.22, -2.44, 39.56], [-7.73, -2.94, 39.56], [-10.46, -3.69, 38.65], [-7.96, -4.19, 38.65], [-9.21, -3.94, 37.75], [-8.74, -1.44, 37.75], [-6.48, -3.19, 36.84], [-8.97, -2.69, 36.84], [-10.22, -2.44, 35.94], [-7.73, -2.94, 35.94], [-7.49, -1.69, 35.04], [-7.96, -4.19, 35.04], [-9.21, -3.94, 34.13], [-8.74, -1.44, 34.13], [-6.47, -3.19, 33.23], [-8.97, -2.68, 33.23], [-10.22, -2.43, 32.32], [-7.71, -2.94, 32.33], [-7.45, -1.7, 31.43], [-7.94, -4.17, 31.42], [-9.2, -3.92, 30.52], [-8.72, -1.49, 30.51], [-9.05, -2.69, 29.82], [-9.45, -5.19, 43.56], [-4.28, 1.56, 43.17], [-1.77, 1.06, 43.17], [-4.52, 0.31, 42.27], [-2.02, -0.19, 42.26], [-3.26, 0.07, 41.36], [-2.79, 2.55, 41.36], [-9.45, -5.19, 40.45], [-3.03, 1.31, 40.45], [-4.28, 1.56, 39.56], [-1.78, 1.06, 39.56], [-4.51, 0.31, 38.65], [-2.02, -0.19, 38.65], [-3.27, 0.06, 37.75], [-2.79, 2.56, 37.75], [-9.45, -5.19, 36.84], [-3.03, 1.31, 36.84], [-4.28, 1.56, 35.94], [-1.78, 1.06, 35.94], [-10.46, -3.69, 35.04], [-2.02, -0.19, 35.04], [-3.27, 0.06, 34.13], [-2.79, 2.56, 34.13], [-9.46, -5.19, 33.22], [-3.03, 1.3, 33.22], [-4.28, 1.55, 32.34], [-1.76, 1.04, 32.3], [-10.47, -3.68, 31.43], [-2.04, -0.23, 31.37], [-3.27, 0.1, 30.48], [-2.79, 2.56, 30.53], [-3.04, 1.33, 30.03], [-5.52, 1.82, 43.56], [-5.24, -3.44, 43.17], [-6.77, 2.06, 43.17], [-9.51, 1.31, 42.27], [-7.01, 0.81, 42.26], [-8.26, 1.08, 41.36], [-3.74, -2.45, 41.36], [-5.52, 1.81, 40.45], [-8.02, 2.31, 40.45], [-5.23, -3.44, 39.56], [-6.77, 2.06, 39.56], [-9.51, 1.31, 38.65], [-7.01, 0.81, 38.65], [-8.26, 1.06, 37.75], [-3.74, -2.44, 37.75], [-5.52, 1.81, 36.84], [-8.02, 2.31, 36.84], [-5.23, -3.44, 35.94], [-6.77, 2.06, 35.94], [-6.53, 3.31, 35.04], [-7.01, 0.81, 35.04], [-8.26, 1.06, 34.13], [-3.74, -2.44, 34.13], [-5.52, 1.81, 33.24], [-8.03, 2.31, 33.23], [-5.24, -3.43, 32.32], [-6.78, 2.05, 32.35], [-6.56, 3.29, 31.44], [-7.0, 0.83, 31.42], [-8.24, 1.13, 30.45], [-3.73, -2.47, 30.55], [-8.12, 2.43, 29.82], [-8.5, -0.19, 43.56], [-8.21, -5.44, 43.17], [-9.74, 0.06, 43.17], [-12.48, -0.69, 42.27], [-9.98, -1.19, 42.26], [-11.23, -0.93, 41.36], [-6.72, -4.45, 41.36], [-8.5, -0.19, 40.45], [-10.99, 0.31, 40.45], [-8.2, -5.44, 39.56], [-9.74, 0.06, 39.56], [-12.48, -0.69, 38.65], [-9.98, -1.19, 38.65], [-11.23, -0.94, 37.75], [-6.72, -4.44, 37.75], [-8.5, -0.19, 36.84], [-10.99, 0.31, 36.84], [-8.2, -5.44, 35.94], [-9.74, 0.06, 35.94], [-9.51, 1.31, 35.04], [-9.98, -1.19, 35.04], [-11.23, -0.94, 34.13], [-6.72, -4.44, 34.13], [-8.49, -0.18, 33.23], [-10.99, 0.31, 33.22], [-8.23, -5.44, 32.32], [-9.72, 0.06, 32.32], [-9.54, 1.33, 31.41], [-10.0, -1.16, 31.4], [-11.19, -0.86, 30.52], [-6.71, -4.46, 30.54], [-11.27, 0.39, 29.85], [-11.47, -2.19, 43.56], [-2.26, -1.44, 43.17], [-3.79, 4.06, 43.17], [-6.53, 3.31, 42.27], [-4.04, 2.81, 42.26], [-5.28, 3.08, 41.36], [-0.77, -0.45, 41.36], [-11.47, -2.19, 40.45], [-5.05, 4.31, 40.45], [-2.26, -1.44, 39.56], [-3.8, 4.06, 39.56], [-6.53, 3.31, 38.65], [-4.04, 2.81, 38.65], [-5.28, 3.06, 37.75], [-0.77, -0.44, 37.75], [-11.47, -2.19, 36.84], [-5.05, 4.31, 36.84], [-2.26, -1.44, 35.94], [-3.8, 4.06, 35.94], [-12.48, -0.69, 35.04], [-4.04, 2.81, 35.04], [-5.28, 3.06, 34.13], [-0.77, -0.44, 34.13], [-11.46, -2.19, 33.23], [-5.05, 4.32, 33.23], [-2.27, -1.43, 32.33], [-3.79, 4.06, 32.33], [-12.45, -0.73, 31.39], [-4.05, 2.8, 31.44], [-5.3, 3.04, 30.62], [-0.8, -0.58, 30.41], [-5.0, 4.11, 29.8]], "largest_force_eV_per_A": 0.249}, "notes_on_the_results": {"warnings": ["BN's bare levels, and so the dipole, are those of its partly filled plane, and may be far from a real surface's. So may the line-up, where the crystals hardly bond.", "The joined cell has next to no gap in r²SCAN, so the offsets depend on how the states there are filled.", "The joined cell has rearranged, moving an atom of Ge in GeTe by 1.5 Å, and another search could end elsewhere.", "The crystals have begun to react or mix, and the values include that. These atoms have lost at least half of their shortest bonds to their own crystal, and are bonded to the other: 1 Ge of GeTe (from Te to N) and 1 Te of GeTe (from Ge to B).", "The comparison with measurements had no search of the whole zone, and took every spin–orbit shift from r²SCAN, so it doesn't test how the edges of GeTe are found here."], "why_null": "Values of other_endings that aren't known to be sound are left out."}, "run_times": ["structure search with the learned potential PET-MAD and D3 (258 atoms): 1,704 s on 16 vCPUs (AMD EPYC).", "r²SCAN+rVV10 potentials and edges of a bulk crystal in our DFT code, 2 runs (2 atoms): 5 to 11 s each on 16 vCPUs (AMD EPYC).", "HSE06 band edges of a bulk crystal in our DFT code, 2 runs (2 atoms): 6 to 11 s each on 16 vCPUs (AMD EPYC).", "r²SCAN+rVV10 relaxation of a slab in our DFT code, 6 runs (66 to 258 atoms): 79 to 1,878 s each on 16 vCPUs (AMD EPYC, Intel Xeon).", "r²SCAN+rVV10 single point of a slab in our DFT code, 5 runs (66 to 258 atoms): 59 to 271 s each on 16 vCPUs (AMD EPYC, Intel Xeon).", "HSE06 band edges of GeTe, at listed points and over the zone, in our DFT code (2 atoms): 11 s on 16 vCPUs (AMD EPYC).", "HSE06 band edges of GeTe over the zone, without and with spin–orbit coupling, each started from r²SCAN, in our DFT code (2 atoms): 110 s on 16 vCPUs (Intel Xeon).", "HSE06 band edges of BN, at listed points and over the zone, in our DFT code (2 atoms): 7 s on 16 vCPUs (AMD EPYC)."]}